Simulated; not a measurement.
{"material": "Amm2 La₄O₄Se₃(010) on I4/mmm Rb₂CaH₄(001)", "family": "junctions of semiconductors and insulators", "design": {"substrate": "Rb2CaH4", "film": "La4O4Se3", "fit": 1}, "method": "One abrupt interface between two stoichiometric slabs in vacuum, at 0 K, with the film strained to the substrate. Indices are on the axes of each space group's standard setting. Each crystal was relaxed beforehand in r²SCAN+rVV10 in VASP. The learned potential PET-MAD ranked its faces and endings, and with D3 chose the arrangement, and but for magnetic metals and some other magnets set the film's thinning and inner displacements and each slab's far face, which DFT holds as they are. r²SCAN+rVV10 in our DFT code (PAW, 480 eV, dipole correction) relaxed up to 6 Å on each side of the interface, and the same atoms of each slab alone, for up to three pairs of endings. The values are those of the pair with the highest work of separation less the cost of its two cuts, which is the potential's less what the bare slabs gain in DFT. Band edges are those of the unstrained bulk crystals in HSE06, plus any spin–orbit shift from r²SCAN in VASP, lined up by the atoms' potentials in each slab's middle, and followed to the interface along any field there.", "check_against_measurements": {"summary": "The valence offsets were compared with published measurements on 103 pairs, whatever face was measured, and the conduction offsets on 40, many of them derived from measured gaps. They were 0.91 and 0.93 eV off (root mean square). Half of the valence offsets were within 0.38 eV, but 19 missed by over 1 eV, and the worst by 3.9 eV. Sorted afterwards, those with a face that is said to be made neutral by a partly filled plane, or with a warning of a field, did no better than predicting no change, and those with a gap of over 6 eV were about 1.2 eV off. The work and the dipole are unchecked. About a fifth of the library was added after this comparison: most of its magnets, ordered alloys and semimetals, every crystal of over 24 atoms, and those with Pr, Nd or a noble gas.", "properties": {"valence offset": {"bar": "missed, with a mean error in a change of 0.92 eV, against a bar of 0.35 and 1.76 for predicting no change", "least_change_taken_as_resolved": "0.95 eV"}, "conduction offset": {"bar": "missed, with a mean error in a change of 0.70 eV, against a bar of 0.35 and 1.42 for predicting no change", "least_change_taken_as_resolved": "0.95 eV"}}}, "known_limit": "Our DFT code often warns that a k-mesh, which is shifted off Γ, lacks the crystal's symmetry. For 107 bulk crystals with that warning, the HSE06 gaps were within 0.1 eV of VASP's. Its effect on the slabs is untested.", "warnings": ["Nothing tests how far the two crystals would react in time, or whether this interface could be grown. Other faces, endings or oxygen contents can give very different values."], "substrate": {"formula": "Rb2CaH4", "space_group": "I4/mmm", "lattice_lengths_A": [4.459, 4.459, 14.713], "face": "(001)", "cells_in_the_ending": 1, "outer_planes_before_relaxing": "RbH, CaH₂ at 2.3 Å", "on_the_relaxed_bare_face": "each element's outermost atom lies at a depth of 0.0 Å for H, 0.1 Å for Rb and 2.3 Å for Ca", "hse06_gap_eV": 4.43, "r2scan_rvv10_gap_without_spin_orbit_coupling_eV": 3.72, "spin_orbit_coupling_included": true, "bare_ionisation_energy_eV": 4.64, "bare_electron_affinity_eV": 0.21}, "film": {"formula": "La4O4Se3", "space_group": "Amm2", "lattice_lengths_A": [8.534, 4.092, 13.157], "face": "(010)", "cells_in_the_ending": 1, "outer_planes_before_relaxing": "La₄O₄Se₃, La₄O₄Se₃ at 2.0 Å", "on_the_relaxed_bare_face": "each element's outermost atom lies at a depth of 0.0 Å for La, 0.0 Å for Se and 0.1 Å for O", "note": "The lattice lengths are the unstrained crystal's, and the bare levels the strained film's.", "hse06_gap_eV": 2.23, "r2scan_rvv10_gap_without_spin_orbit_coupling_eV": 1.81, "spin_orbit_coupling_included": true, "bare_ionisation_energy_eV": 4.19, "bare_electron_affinity_eV": 1.96}, "fit": "1 cell of La₄O₄Se₃(010) on 6 of Rb₂CaH₄(001), with [100] along [010], in 119.3 Å² and 225 atoms; the film is strained by +4.5% and +1.7% in the plane and −1.8% along its normal", "values": {"valence_offset_eV": 0.55, "conduction_offset_eV": -1.65, "work_of_separation_J_per_m2": 0.6, "shortest_distance_across_A": 2.58, "interface_dipole_eV": 0.1, "alignment": "straddling (type I), with the lower conduction edge in La₄O₄Se₃ and the higher valence edge in La₄O₄Se₃"}, "standard_errors": {}, "definitions": {"valence_offset_eV": "The film's valence edge less the substrate's.", "conduction_offset_eV": "The film's conduction edge less the substrate's.", "work_of_separation_J_per_m2": "The energy to part the interface into two relaxed slabs, with the film still strained.", "shortest_distance_across_A": "The shortest distance between an atom of the substrate and one of the film.", "interface_dipole_eV": "How far joining raises the film's levels against the substrate's, from where a common vacuum level puts them."}, "search": ["the learned potential PET-MAD, with D3's dispersion, relaxed 32 placings, and has a work of separation of 0.65 J/m² for this one", "Rb₂CaH₄ ends, before relaxing and in one cell of its face, in RbH, CaH₂ at 2.3 Å", "La₄O₄Se₃ ends, before relaxing and in one cell of its face, in La₄O₄Se₃, La₄O₄Se₃ at 2.0 Å"], "other_endings": [], "bonding": "shortest distance across 2.58 Å (La–H, the film's atom first); contacts within 1.17 times their covalent radii and 0.7 Å of both atoms' shortest: La–H 3.4 per nm² at 2.58–2.62 Å, O–Rb 3.4 per nm² at 2.93–3.24 Å, Se–Rb 5.0 per nm² at 3.30–3.62 Å", "structure": {"cell_A": [[8.918, 0.0, 0.0], [0.0, 13.377, 0.0], [0.0, 0.0, 51.2]], "symbols": "H Rb Ca H H Rb H H Rb Ca H H Rb H H Rb Ca H H Rb H H Rb Ca H H Rb H H Rb Ca H H Rb H H Rb Ca H H Rb H H Rb Ca H H Rb H H Rb Ca H H Rb H H Rb Ca H H Rb H H Rb Ca H H Rb H H Rb Ca H H Rb H H Rb Ca H H Rb H H Rb Ca H H Rb H H Rb Ca H H Rb H H Rb Ca H H Rb H H Rb Ca H H Rb H H Rb Ca H H Rb H H Rb Ca H H Rb H La La La La O O O O Se Se Se La La La La O O O O Se Se Se La La La La O O O O Se Se Se La La La La O O O O Se Se Se La La La La O O O O Se Se Se La La La La O O O O Se Se Se La La La La O O O O Se Se Se La La La La O O O O Se Se Se La La La La O O O O Se Se Se", "substrate_atoms": 126, "positions_from_the_learned_potential_A": [[0.0, 13.37, 6.65], [2.23, 2.22, 6.75], [4.46, 4.46, 8.94], [2.23, 4.46, 8.96], [4.46, 2.23, 8.96], [2.23, 2.23, 11.11], [4.46, 4.46, 11.24], [2.23, 2.23, 13.99], [0.0, 0.0, 14.11], [2.23, 2.23, 16.29], [4.46, 2.23, 16.29], [2.23, 4.46, 16.29], [4.46, 4.46, 18.47], [2.23, 2.23, 18.59], [0.0, 0.0, 21.35], [2.23, 2.23, 21.47], [0.02, 13.36, 23.54], [2.23, 13.37, 23.38], [0.0, 2.24, 23.59], [1.93, 2.01, 25.96], [4.08, 4.56, 26.11], [0.0, 4.45, 6.65], [2.23, 6.68, 6.75], [4.46, 8.92, 8.94], [2.23, 8.92, 8.96], [4.46, 6.69, 8.96], [2.23, 6.69, 11.11], [4.46, 8.92, 11.24], [2.23, 6.69, 13.99], [0.0, 4.46, 14.11], [2.23, 6.69, 16.29], [4.46, 6.69, 16.29], [2.23, 8.92, 16.29], [4.46, 8.92, 18.47], [2.23, 6.69, 18.59], [0.0, 4.46, 21.35], [2.23, 6.69, 21.47], [8.83, 4.42, 23.68], [2.15, 4.54, 23.73], [0.02, 6.68, 23.82], [2.26, 6.72, 25.71], [4.79, 8.81, 26.02], [0.0, 8.91, 6.65], [2.23, 11.14, 6.75], [4.46, 0.0, 8.94], [2.23, 0.0, 8.96], [4.46, 11.15, 8.96], [2.23, 11.15, 11.11], [4.46, 13.38, 11.24], [2.23, 11.15, 13.99], [0.0, 8.92, 14.11], [2.23, 11.15, 16.29], [4.46, 11.15, 16.29], [2.23, 13.38, 16.29], [4.46, 13.38, 18.47], [2.23, 11.15, 18.59], [0.0, 8.92, 21.35], [2.23, 11.15, 21.47], [0.08, 8.94, 23.67], [2.3, 8.81, 23.66], [8.91, 11.11, 23.54], [2.57, 11.48, 26.0], [4.21, 0.28, 25.68], [4.46, 13.37, 6.65], [6.69, 2.22, 6.75], [8.92, 4.46, 8.94], [6.69, 4.46, 8.96], [0.0, 2.23, 8.96], [6.69, 2.23, 11.11], [8.92, 4.46, 11.24], [6.69, 2.23, 13.99], [4.46, 0.0, 14.11], [6.69, 2.23, 16.29], [8.92, 2.23, 16.29], [6.69, 4.46, 16.29], [8.92, 4.46, 18.47], [6.69, 2.23, 18.59], [4.46, 0.0, 21.35], [6.69, 2.23, 21.47], [4.45, 0.04, 23.56], [6.69, 13.34, 23.62], [4.5, 2.27, 23.47], [6.45, 1.65, 26.22], [8.45, 4.47, 26.09], [4.46, 4.45, 6.65], [6.69, 6.68, 6.75], [8.92, 8.92, 8.94], [6.69, 8.92, 8.96], [0.0, 6.69, 8.96], [6.69, 6.69, 11.11], [8.92, 8.92, 11.24], [6.69, 6.69, 13.99], [4.46, 4.46, 14.11], [6.69, 6.69, 16.29], [8.92, 6.69, 16.29], [6.69, 8.92, 16.29], [8.92, 8.92, 18.47], [6.69, 6.69, 18.59], [4.46, 4.46, 21.35], [6.69, 6.69, 21.47], [4.4, 4.43, 23.67], [6.61, 4.64, 23.63], [4.44, 6.69, 23.75], [6.63, 6.65, 25.7], [0.42, 8.91, 26.1], [4.46, 8.91, 6.65], [6.69, 11.14, 6.75], [8.92, 0.0, 8.94], [6.69, 0.0, 8.96], [0.0, 11.15, 8.96], [6.69, 11.15, 11.11], [8.92, 13.38, 11.24], [6.69, 11.15, 13.99], [4.46, 8.92, 14.11], [6.69, 11.15, 16.29], [8.92, 11.15, 16.29], [6.69, 13.38, 16.29], [8.92, 13.38, 18.47], [6.69, 11.15, 18.59], [4.46, 8.92, 21.35], [6.69, 11.15, 21.47], [4.53, 8.96, 23.67], [6.76, 8.78, 23.69], [4.48, 11.15, 23.65], [7.14, 11.44, 26.09], [0.19, 13.26, 25.65], [5.55, 9.29, 44.54], [1.09, 9.17, 44.37], [7.71, 4.16, 44.39], [3.39, 4.16, 44.38], [5.55, 3.24, 44.46], [1.1, 3.69, 44.31], [7.81, 9.8, 44.37], [3.3, 9.8, 44.37], [5.55, 12.63, 44.34], [8.78, 0.19, 44.55], [2.31, 0.18, 44.55], [5.55, 1.85, 42.62], [1.09, 2.1, 42.54], [7.67, 11.31, 42.55], [3.43, 11.31, 42.55], [5.55, 9.97, 42.47], [1.09, 10.3, 42.48], [7.7, 3.1, 42.49], [3.4, 3.1, 42.49], [5.55, 6.38, 43.08], [8.79, 6.69, 42.75], [2.33, 6.69, 42.75], [5.55, 8.73, 40.56], [1.09, 8.95, 40.51], [7.65, 4.42, 40.5], [3.44, 4.41, 40.5], [5.55, 3.2, 40.55], [1.09, 3.54, 40.5], [7.74, 9.85, 40.51], [3.37, 9.85, 40.51], [5.55, 12.89, 40.44], [8.77, 0.04, 40.44], [2.33, 0.05, 40.44], [5.55, 1.98, 38.54], [1.09, 2.23, 38.54], [7.65, 11.13, 38.53], [3.45, 11.13, 38.53], [5.55, 9.87, 38.54], [1.09, 10.21, 38.54], [7.72, 3.16, 38.54], [3.37, 3.17, 38.54], [5.55, 6.19, 38.54], [8.77, 6.73, 38.54], [2.33, 6.73, 38.53], [5.55, 8.67, 36.53], [1.09, 8.92, 36.53], [7.65, 4.44, 36.53], [3.45, 4.44, 36.52], [5.55, 3.19, 36.53], [1.09, 3.52, 36.53], [7.72, 9.85, 36.53], [3.37, 9.86, 36.53], [5.55, 12.88, 36.53], [8.77, 0.04, 36.53], [2.33, 0.04, 36.53], [5.55, 1.98, 34.52], [1.09, 2.23, 34.52], [7.65, 11.13, 34.52], [3.45, 11.13, 34.52], [5.55, 9.87, 34.52], [1.09, 10.21, 34.52], [7.72, 3.16, 34.52], [3.37, 3.17, 34.52], [5.55, 6.19, 34.52], [8.77, 6.73, 34.52], [2.33, 6.73, 34.52], [5.47, 8.71, 32.52], [1.04, 8.95, 32.55], [7.71, 4.44, 32.56], [3.5, 4.4, 32.55], [5.63, 3.22, 32.51], [1.17, 3.55, 32.56], [7.66, 9.83, 32.53], [3.3, 9.84, 32.55], [5.5, 12.89, 32.6], [8.7, 0.06, 32.59], [2.27, 0.03, 32.61], [5.75, 1.9, 30.46], [1.21, 2.17, 30.53], [7.5, 11.24, 30.52], [3.28, 11.25, 30.52], [5.38, 9.95, 30.6], [0.94, 10.27, 30.57], [7.87, 3.18, 30.59], [3.56, 3.07, 30.55], [5.75, 6.38, 29.89], [0.06, 6.67, 30.36], [2.53, 6.72, 30.28], [5.3, 9.13, 28.52], [0.88, 9.07, 28.66], [7.96, 4.28, 28.62], [3.66, 4.27, 28.65], [5.79, 3.24, 28.55], [1.32, 3.68, 28.68], [7.57, 9.79, 28.63], [3.08, 9.82, 28.61], [5.32, 12.68, 28.7], [8.54, 0.21, 28.66], [2.1, 0.05, 28.62]], "relaxed_positions_A": [[0.0, 13.37, 6.65], [2.23, 2.22, 6.75], [4.46, 4.46, 8.94], [2.23, 4.46, 8.96], [4.46, 2.23, 8.96], [2.23, 2.23, 11.11], [4.46, 4.46, 11.24], [2.23, 2.23, 13.99], [0.0, 0.0, 14.11], [2.23, 2.23, 16.29], [4.46, 2.23, 16.29], [2.23, 4.46, 16.29], [4.46, 4.46, 18.47], [2.23, 2.23, 18.59], [0.0, 0.0, 21.35], [2.23, 2.23, 21.47], [0.02, 13.35, 23.54], [2.23, 13.38, 23.38], [-0.02, 2.23, 23.63], [1.89, 1.99, 25.99], [4.12, 4.6, 26.12], [0.0, 4.45, 6.65], [2.23, 6.68, 6.75], [4.46, 8.92, 8.94], [2.23, 8.92, 8.96], [4.46, 6.69, 8.96], [2.23, 6.69, 11.11], [4.46, 8.92, 11.24], [2.23, 6.69, 13.99], [0.0, 4.46, 14.11], [2.23, 6.69, 16.29], [4.46, 6.69, 16.29], [2.23, 8.92, 16.29], [4.46, 8.92, 18.47], [2.23, 6.69, 18.59], [0.0, 4.46, 21.35], [2.23, 6.69, 21.47], [8.83, 4.41, 23.69], [2.15, 4.52, 23.74], [0.02, 6.68, 23.77], [2.24, 6.7, 25.68], [4.77, 8.77, 26.04], [0.0, 8.91, 6.65], [2.23, 11.14, 6.75], [4.46, 0.0, 8.94], [2.23, 0.0, 8.96], [4.46, 11.15, 8.96], [2.23, 11.15, 11.11], [4.46, 13.38, 11.24], [2.23, 11.15, 13.99], [0.0, 8.92, 14.11], [2.23, 11.15, 16.29], [4.46, 11.15, 16.29], [2.23, 13.38, 16.29], [4.46, 13.38, 18.47], [2.23, 11.15, 18.59], [0.0, 8.92, 21.35], [2.23, 11.15, 21.47], [0.08, 8.95, 23.68], [2.31, 8.82, 23.68], [8.9, 11.11, 23.54], [2.61, 11.45, 26.03], [4.18, 0.29, 25.66], [4.46, 13.37, 6.65], [6.69, 2.22, 6.75], [8.92, 4.46, 8.94], [6.69, 4.46, 8.96], [0.0, 2.23, 8.96], [6.69, 2.23, 11.11], [8.92, 4.46, 11.24], [6.69, 2.23, 13.99], [4.46, 0.0, 14.11], [6.69, 2.23, 16.29], [8.92, 2.23, 16.29], [6.69, 4.46, 16.29], [8.92, 4.46, 18.47], [6.69, 2.23, 18.59], [4.46, 0.0, 21.35], [6.69, 2.23, 21.47], [4.45, 0.03, 23.55], [6.69, 13.35, 23.62], [4.5, 2.26, 23.49], [6.42, 1.69, 26.19], [8.5, 4.52, 26.1], [4.46, 4.45, 6.65], [6.69, 6.68, 6.75], [8.92, 8.92, 8.94], [6.69, 8.92, 8.96], [0.0, 6.69, 8.96], [6.69, 6.69, 11.11], [8.92, 8.92, 11.24], [6.69, 6.69, 13.99], [4.46, 4.46, 14.11], [6.69, 6.69, 16.29], [8.92, 6.69, 16.29], [6.69, 8.92, 16.29], [8.92, 8.92, 18.47], [6.69, 6.69, 18.59], [4.46, 4.46, 21.35], [6.69, 6.69, 21.47], [4.4, 4.41, 23.69], [6.62, 4.61, 23.66], [4.44, 6.69, 23.73], [6.67, 6.67, 25.65], [0.37, 8.87, 26.11], [4.46, 8.91, 6.65], [6.69, 11.14, 6.75], [8.92, 0.0, 8.94], [6.69, 0.0, 8.96], [0.0, 11.15, 8.96], [6.69, 11.15, 11.11], [8.92, 13.38, 11.24], [6.69, 11.15, 13.99], [4.46, 8.92, 14.11], [6.69, 11.15, 16.29], [8.92, 11.15, 16.29], [6.69, 13.38, 16.29], [8.92, 13.38, 18.47], [6.69, 11.15, 18.59], [4.46, 8.92, 21.35], [6.69, 11.15, 21.47], [4.53, 8.95, 23.67], [6.77, 8.8, 23.71], [4.48, 11.15, 23.66], [7.14, 11.43, 26.13], [0.2, 13.22, 25.66], [5.56, 9.29, 44.59], [1.1, 9.18, 44.42], [7.72, 4.17, 44.44], [3.4, 4.17, 44.43], [5.56, 3.25, 44.51], [1.1, 3.69, 44.36], [7.81, 9.81, 44.42], [3.31, 9.81, 44.42], [5.55, 12.64, 44.39], [8.78, 0.2, 44.6], [2.32, 0.19, 44.6], [5.56, 1.86, 42.67], [1.09, 2.11, 42.59], [7.67, 11.32, 42.6], [3.44, 11.32, 42.6], [5.56, 9.98, 42.52], [1.09, 10.31, 42.53], [7.71, 3.1, 42.54], [3.4, 3.1, 42.54], [5.56, 6.39, 43.13], [8.79, 6.7, 42.8], [2.33, 6.7, 42.8], [5.56, 8.73, 40.61], [1.09, 8.96, 40.56], [7.66, 4.42, 40.55], [3.45, 4.42, 40.55], [5.56, 3.21, 40.6], [1.1, 3.55, 40.55], [7.74, 9.86, 40.56], [3.37, 9.86, 40.56], [5.55, 12.9, 40.49], [8.77, 0.05, 40.49], [2.33, 0.05, 40.49], [5.55, 1.99, 38.59], [1.09, 2.24, 38.59], [7.65, 11.14, 38.58], [3.45, 11.14, 38.58], [5.56, 9.88, 38.59], [1.1, 10.21, 38.59], [7.73, 3.17, 38.59], [3.38, 3.17, 38.59], [5.55, 6.2, 38.59], [8.77, 6.73, 38.59], [2.33, 6.73, 38.58], [5.55, 8.68, 36.58], [1.09, 8.93, 36.58], [7.65, 4.45, 36.58], [3.45, 4.45, 36.58], [5.56, 3.19, 36.58], [1.1, 3.53, 36.58], [7.73, 9.86, 36.58], [3.38, 9.86, 36.58], [5.55, 12.88, 36.58], [8.77, 0.04, 36.58], [2.33, 0.04, 36.58], [5.55, 1.99, 34.57], [1.09, 2.24, 34.57], [7.65, 11.14, 34.57], [3.45, 11.14, 34.57], [5.56, 9.88, 34.57], [1.1, 10.21, 34.57], [7.73, 3.17, 34.57], [3.38, 3.17, 34.57], [5.55, 6.2, 34.57], [8.77, 6.73, 34.57], [2.33, 6.73, 34.57], [5.49, 8.75, 32.54], [1.05, 8.97, 32.58], [7.72, 4.42, 32.59], [3.49, 4.39, 32.58], [5.62, 3.21, 32.54], [1.17, 3.55, 32.59], [7.67, 9.84, 32.56], [3.31, 9.86, 32.58], [5.55, 12.9, 32.64], [8.76, 0.04, 32.62], [2.35, 0.05, 32.64], [5.74, 1.92, 30.48], [1.2, 2.16, 30.56], [7.51, 11.25, 30.52], [3.3, 11.25, 30.54], [5.4, 9.97, 30.59], [0.95, 10.27, 30.58], [7.86, 3.17, 30.6], [3.54, 3.07, 30.56], [5.67, 6.38, 30.11], [-0.07, 6.67, 30.33], [2.48, 6.71, 30.28], [5.32, 9.08, 28.54], [0.89, 9.09, 28.66], [7.95, 4.25, 28.61], [3.64, 4.27, 28.65], [5.77, 3.27, 28.57], [1.3, 3.65, 28.7], [7.58, 9.81, 28.64], [3.13, 9.82, 28.63], [5.31, 12.78, 28.73], [8.51, 0.21, 28.68], [2.07, 0.01, 28.65]], "largest_force_eV_per_A": 0.074}, "run_times": ["structure search with the learned potential PET-MAD and D3 (225 atoms): 306 s on 16 vCPUs (Intel Xeon).", "r²SCAN+rVV10 potentials and edges of a bulk crystal in our DFT code, 2 runs (7 to 11 atoms): 9 s each on 16 vCPUs (AMD EPYC).", "HSE06 band edges of a bulk crystal in our DFT code, 2 runs (7 to 11 atoms): 9 to 18 s each on 16 vCPUs (AMD EPYC, Intel Xeon).", "r²SCAN+rVV10 relaxation of a slab in our DFT code, 3 runs (99 to 225 atoms): 40 to 849 s each on 16 vCPUs (AMD EPYC).", "r²SCAN+rVV10 single point of a slab in our DFT code, 3 runs (99 to 225 atoms): 60 to 711 s each on 16 vCPUs (AMD EPYC, Intel Xeon)."]}